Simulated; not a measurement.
{"formula": "ZnIn3AsTe4", "space_group": "P1", "property": "band gap", "method": {"name": "HSE06, without phonons or spin–orbit coupling, but for the values that name the coupling", "program": "dft", "known_error": "In our tests on 150 semiconductors to which it gave 1 to 4 eV, HSE06 missed the measured gap by 0.3 eV on average, and was up to about 1 eV too narrow in ionic ones."}, "notes": ["The change that spin–orbit coupling makes to the gap is from HSE06 made self-consistent with it.", "In our tests on 16 gaps under 4 eV, HSE06 with the coupling was 0.2 eV narrower than measured on average, and it can be 1 eV narrower in an ionic crystal."], "values": {"band_gap_eV": 1.47, "gap_type": "direct", "valence_top_at": "Γ", "conduction_bottom_at": "Γ", "least_direct_gap_eV": 1.47, "band_gap_with_spin_orbit_eV": 1.19, "least_direct_gap_with_spin_orbit_eV": 1.19}, "structure": {"cell": {"a": 6.144, "b": 7.514, "c": 7.537, "alpha": 80.52, "beta": 65.92, "gamma": 65.89}, "sites": [["Zn", "1a", 0, 0, 0], ["In", "1a", 0.2187, 0.3897, 0.1859], ["In", "1a", 0.6089, 0.192, 0.6133], ["In", "1a", 0.7928, 0.5871, 0.8097], ["As", "1a", 0.6764, 0.2766, 0.9063], ["Te", "1a", 0.085, 0.062, 0.2972], ["Te", "1a", 0.2682, 0.5254, 0.493], ["Te", "1a", 0.4283, 0.8893, 0.685], ["Te", "1a", 0.8185, 0.7157, 0.127]], "relaxed_in": "r²SCAN+rVV10", "starting_structure": "a guess, made by putting other elements into another crystal's structure, and relaxing or resizing it with learned potentials"}, "ground_state": {"method": "r²SCAN+rVV10", "program": "dft", "energy_above_hull_meV_per_atom": 1, "band_gap_eV": 1.12, "band_gap_with_spin_orbit_eV": 0.89, "magnetic_order": "none"}, "run_times": {"this_property": ["HSE06 single point with band energies (9 atoms, 80 k-points, bands at 4 k-points): 54 s on 32 vCPUs (AMD EPYC).", "HSE06 single point (9 atoms, 3×3×3 k-mesh): 19 s on 16 vCPUs (AMD EPYC).", "HSE06+SOC single point (9 atoms, 3×3×3 k-mesh): 2.3 min on 16 vCPUs (AMD EPYC).", "Together these used 70 vCPU-minutes."]}}